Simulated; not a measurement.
{"formula": "Cs2NaP7", "space_group": "P2_1/c", "property": "orbital make-up of the electronic states", "method": {"name": "r²SCAN+rVV10, with Löwdin's projections of the states", "program": "our DFT code", "known_error": "In our tests on 61 crystals, our DFT code and VASP agreed within 0.05 eV on a centre and 1 point on a share nine times in ten, but another choice of orbitals often changes a share by 10 to 60% of itself, and typically moves a centre by 0.1 eV, or by 0.3 for an early metal's d and 0.7 for a metal's p."}, "notes": ["Our DFT code projects the states on free atoms' orbitals, made orthogonal by Löwdin's method, and our own script averages over energy, so counts and shares are approximate.", "A shell's centre is the mean energy of the middle 80% of its filled states, over all its element's atoms, and its marks are the means around their 10% and 90% points. Its count includes its share of the bonds, so a formally empty shell has one too.", "Energies are from the valence-band top, and states are counted down to −17 eV. A shell may have gaps between its marks, so its centre is a mean and needn't be a level. Weight in a distant band can pull a mark far out, and the centre too.", "The shares of the highest filled and the lowest empty state are means over any states that are degenerate with them. Those within 0.3 eV can differ, since a flatter band nearby can outweigh that state.", "The empty d shell of Cs isn't projected on, so the other atoms' shares take in part of that weight.", "These states are calculated without spin–orbit coupling, which would split Cs 5p.", "The remaining notes are on the crystal's structure and ground state.", "The gap in r²SCAN+rVV10 is typically 20 to 30% too narrow, by our tests."], "caution": "Some of these results are doubtful; see the notes after them.", "structure": {"cell": {"a": 11.186, "b": 10.517, "c": 9.844, "beta": 90.3}, "sites": [["Cs", "4e", 0.0101, 0.2073, 0.4665], ["Cs", "4e", 0.2643, 0.009, 0.8441], ["Na", "4e", 0.4694, 0.7092, 0.9478], ["P", "4e", 0.1026, -0.0028, 0.1843], ["P", "4e", 0.2168, 0.6448, 0.784], ["P", "4e", 0.2211, 0.1558, 0.1958], ["P", "4e", 0.261, 0.5467, 0.9754], ["P", "4e", 0.3279, 0.1256, 0.3919], ["P", "4e", 0.3843, 0.6288, 0.6721], ["P", "4e", 0.4089, 0.0718, 0.1907]], "relaxed_in": "r²SCAN+rVV10", "starting_structure": "a guess, made by putting other elements into another crystal's structure, and relaxing or resizing it with learned potentials"}, "values": {"filled_shells": {"Cs 5p": {"electrons_per_atom": 6.0, "centre_eV": -8.58, "lower_mark_eV": -8.8, "upper_mark_eV": -8.1}, "P 3p": {"electrons_per_atom": 3.6, "centre_eV": -2.86, "lower_mark_eV": -8.9, "upper_mark_eV": -0.3}}, "shares_within_0.3_eV_of_the_valence_band_top_percent": {"P 3p": 94, "the rest": 6}, "shares_within_0.3_eV_of_the_conduction_band_bottom_percent": {"P 3p": 57, "the rest": 43}, "shares_of_the_highest_filled_state_percent": {"P 3p": 95, "the rest": 5}, "shares_of_the_lowest_empty_state_percent": {"P 3p": 56, "the rest": 44}}, "ground_state": {"method": "r²SCAN+rVV10", "program": "our DFT code", "energy_above_hull_meV_per_atom": 0, "magnetic_order": "none"}, "notes_on_the_results": {"notes": ["The highest energy at which Cs 5p holds most of the states is −8.33 eV, and the next band begins 0.65 eV above that.", "The rest of the states lies in shells that aren't named, such as most elements' outer s, or in no orbital, as between the atoms. At the conduction-band bottom it is so large that the named shells are a poor description. Most metals' empty p shells aren't projected on, so their neighbours' counts and shares take in part of that weight."]}, "run_times": {"this_property": ["Our DFT code, r²SCAN+rVV10 single point with density of states (40 atoms, 3×3×3 k-mesh, 180-point k-mesh for the density of states): 3.4 min on 16 vCPUs (Intel Xeon)."]}}